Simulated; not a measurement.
{"series": "Adsorption of compounds of Al on β-Si₃N₄(0001) with 6.0 Cl and 6.0 NH per nm², beyond DFT", "what_changes": "the ligands", "about": "These values are gathered from the members' own records, and the series may have further members that aren't given here. A pair of members is compared in the methods that have both. The methods disagree on it if two put it in opposite orders, each by more than any stated margin, and it's otherwise too close to tell if one is within that margin. Signs are counted likewise. A percentage is null where the mean size is within the margin. Agreement between methods doesn't show that they're right.", "quantities": [{"quantity": "adsorption energy, in eV", "methods_and_checks": ["Plane-wave PAW DFT, with one adsorbate in a periodic slab's cell. A learned potential proposed the poses, r²SCAN+rVV10 relaxed the best, and the other functionals took its lowest structure, which they relaxed again on metals and left as it was elsewhere, so another form may be lower in them. Each value is for the lowest structure found in which the adsorbate stays whole, counted from the clean slab and the free adsorbate, and is negative for binding. A member that reacted in every start, or in effect in its lowest structure, is missing. Reactions weren't searched for and no barrier was calculated, so a member with no remark on a lower product may be only metastable too. Members can also differ in their cell, as each one's coverage shows, and unlike surfaces in their slab's thickness and in how fully they're ended. The methods beyond DFT are single points on r²SCAN+rVV10's structures. The RPA takes the whole slab and PBEsol's orbitals, and rSE adds renormalised single excitations. A CCSD(T)-corrected value is RPA+rSE's on the slab, or failing that r²SCAN+rVV10's, plus CCSD(T)'s difference from it on a capped cluster."], "members": [{"member": "AlCl3", "note": "0.7 per nm²; Al bonded to the surface's Cl at 2.54 Å; counted from the monomer, though its vapour can be largely dimers; in r²SCAN+rVV10 its class is unchecked against measurements; in CCSD(T) its class is unchecked against measurements", "CCSD(T)-corrected": -0.47, "RPA+rSE": -0.47, "RPA": -0.36, "r²SCAN+rVV10": -0.49, "rev-vdW-DF2": -0.42, "RPBE-D3": -0.38, "HSE06-D3": -0.61, "ωB97M-V": -0.52}, {"member": "AlMe2Cl", "note": "0.7 per nm²; Al partly bonded to the surface's Cl at 2.85 Å; counted from the monomer, though its vapour can be largely dimers; the search also met a lower product of a reaction, at -1.16 eV in r²SCAN+rVV10; in r²SCAN+rVV10 its class is unchecked against measurements; in CCSD(T) its class is unchecked against measurements", "CCSD(T)-corrected": -0.4, "RPA+rSE": -0.41, "RPA": -0.32, "r²SCAN+rVV10": -0.43, "rev-vdW-DF2": -0.38, "RPBE-D3": -0.36, "HSE06-D3": -0.51, "ωB97M-V": -0.47}, {"member": "AlMe3", "note": "0.7 per nm²; Al partly bonded to the surface's Cl at 2.89 Å; counted from the monomer, though its vapour can be largely dimers; the search also met a lower product of a reaction, at -1.29 eV in r²SCAN+rVV10; in r²SCAN+rVV10 its class is unchecked against measurements; in CCSD(T) its class is unchecked against measurements", "CCSD(T)-corrected": -0.36, "RPA+rSE": -0.36, "RPA": -0.28, "r²SCAN+rVV10": -0.38, "rev-vdW-DF2": -0.35, "RPBE-D3": -0.34, "HSE06-D3": -0.46, "ωB97M-V": -0.42}], "agreement": {"margin": 0.05, "all methods": {"on_each_member's_sign": {"agree": 3, "disagree": 0}, "on_each_pair's_order": {"agree": 0, "disagree": 0, "too_close_to_tell": 3}}, "RPA+rSE against CCSD(T)-corrected": {"on_each_member's_sign": {"agree": 3, "disagree": 0}, "on_each_pair's_order": {"agree": 2, "disagree": 0, "too_close_to_tell": 1}, "mean_difference": -0.00333, "mean_absolute_difference_as_percent_of_the_mean_size": 0.8, "mean_absolute_difference_in_changes_between_members_as_percent_of_their_mean_size": 9.1}, "RPA against CCSD(T)-corrected": {"on_each_member's_sign": {"agree": 3, "disagree": 0}, "on_each_pair's_order": {"agree": 1, "disagree": 0, "too_close_to_tell": 2}, "mean_difference": 0.09, "mean_absolute_difference_as_percent_of_the_mean_size": 22.0, "mean_absolute_difference_in_changes_between_members_as_percent_of_their_mean_size": 27.3}, "r²SCAN+rVV10 against CCSD(T)-corrected": {"on_each_member's_sign": {"agree": 3, "disagree": 0}, "on_each_pair's_order": {"agree": 2, "disagree": 0, "too_close_to_tell": 1}, "mean_difference": -0.0233, "mean_absolute_difference_as_percent_of_the_mean_size": 5.7, "mean_absolute_difference_in_changes_between_members_as_percent_of_their_mean_size": 9.1}, "rev-vdW-DF2 against CCSD(T)-corrected": {"on_each_member's_sign": {"agree": 3, "disagree": 0}, "on_each_pair's_order": {"agree": 1, "disagree": 0, "too_close_to_tell": 2}, "mean_difference": 0.0267, "mean_absolute_difference_as_percent_of_the_mean_size": 6.5, "mean_absolute_difference_in_changes_between_members_as_percent_of_their_mean_size": 36.4}, "RPBE-D3 against CCSD(T)-corrected": {"on_each_member's_sign": {"agree": 3, "disagree": 0}, "on_each_pair's_order": {"agree": 0, "disagree": 0, "too_close_to_tell": 3}, "mean_difference": 0.05, "mean_absolute_difference_as_percent_of_the_mean_size": 12.2, "mean_absolute_difference_in_changes_between_members_as_percent_of_their_mean_size": 63.6}, "HSE06-D3 against CCSD(T)-corrected": {"on_each_member's_sign": {"agree": 3, "disagree": 0}, "on_each_pair's_order": {"agree": 2, "disagree": 0, "too_close_to_tell": 1}, "mean_difference": -0.117, "mean_absolute_difference_as_percent_of_the_mean_size": 28.5, "mean_absolute_difference_in_changes_between_members_as_percent_of_their_mean_size": 36.4}, "ωB97M-V against CCSD(T)-corrected": {"on_each_member's_sign": {"agree": 3, "disagree": 0}, "on_each_pair's_order": {"agree": 1, "disagree": 0, "too_close_to_tell": 2}, "mean_difference": -0.06, "mean_absolute_difference_as_percent_of_the_mean_size": 14.6, "mean_absolute_difference_in_changes_between_members_as_percent_of_their_mean_size": 18.2}}}]}